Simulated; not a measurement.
{"series": "The ideal strength of zinc-blende GaAs in tension along [1 1 1], by its share of Al on Ga sites", "what_changes": "the guest's share, in an ordered cell", "about": "These values are gathered from the members' own records, and the series may have further members that aren't given here. A pair of members is compared in the methods that have both. The methods disagree on it if two put it in opposite orders, each by more than any stated margin, and it's otherwise too close to tell if one is within that margin. Signs are counted likewise. A percentage is null where the mean size is within the margin. Agreement between methods doesn't show that they're right.", "quantities": [{"quantity": "the peak stress, in GPa", "methods_and_checks": ["The ideal strength is the first peak of the true stress against the engineering strain, along a path that keeps the cell's periodicity and the symmetry that the load leaves. It is an upper bound for a crystal with no defects, and real ones usually fail far below it. But where a guest's first peak comes at under 65% of the strain of the pure host's, its path is followed on, and a clearly higher peak is given in its place, unless the cell keeps a strain of over 5% along the load, or a change in energy of over 0.2 eV, once it's unloaded from there. Each functional followed its own path in VASP 6.6.1 (a patched build), but any value of HSE06's is an estimate from a single point. Earlier instabilities were tested only in the pure host. Values of this sort haven't been checked against measurements."], "members": [{"member": "1 of 8 Ga sites", "note": "HSE06's estimate is rough, since on its coarser k-mesh the same estimate of r²SCAN's own stress is 8% off.", "r2SCAN": 13.3, "PBEsol": 13.0, "RPBE": 9.79, "HSE06": 13.1}, {"member": "1 of 4 Ga sites", "note": "HSE06's estimate is rough, since on its coarser k-mesh the same estimate of r²SCAN's own stress is 7% off.", "r2SCAN": 13.4, "PBEsol": 13.0, "RPBE": 9.94, "HSE06": 13.5}], "agreement": {"margin": 0.2, "all methods": {"on_each_member's_sign": {"agree": 2, "disagree": 0}, "on_each_pair's_order": {"agree": 0, "disagree": 0, "too_close_to_tell": 1}}, "PBEsol against r2SCAN": {"on_each_member's_sign": {"agree": 2, "disagree": 0}, "on_each_pair's_order": {"agree": 0, "disagree": 0, "too_close_to_tell": 1}, "mean_difference": -0.35, "mean_absolute_difference_as_percent_of_the_mean_size": 2.6, "mean_absolute_difference_in_changes_between_members_as_percent_of_their_mean_size": null}, "RPBE against r2SCAN": {"on_each_member's_sign": {"agree": 2, "disagree": 0}, "on_each_pair's_order": {"agree": 0, "disagree": 0, "too_close_to_tell": 1}, "mean_difference": -3.49, "mean_absolute_difference_as_percent_of_the_mean_size": 26.1, "mean_absolute_difference_in_changes_between_members_as_percent_of_their_mean_size": null}, "HSE06 against r2SCAN": {"on_each_member's_sign": {"agree": 2, "disagree": 0}, "on_each_pair's_order": {"agree": 0, "disagree": 0, "too_close_to_tell": 1}, "mean_difference": -0.05, "mean_absolute_difference_as_percent_of_the_mean_size": 1.1, "mean_absolute_difference_in_changes_between_members_as_percent_of_their_mean_size": null}}}, {"quantity": "the peak stress's change from the pure host's, in per cent", "methods_and_checks": ["The ideal strength is the first peak of the true stress against the engineering strain, along a path that keeps the cell's periodicity and the symmetry that the load leaves. It is an upper bound for a crystal with no defects, and real ones usually fail far below it. But where a guest's first peak comes at under 65% of the strain of the pure host's, its path is followed on, and a clearly higher peak is given in its place, unless the cell keeps a strain of over 5% along the load, or a change in energy of over 0.2 eV, once it's unloaded from there. Each functional followed its own path in VASP 6.6.1 (a patched build), but any value of HSE06's is an estimate from a single point. Earlier instabilities were tested only in the pure host. Values of this sort haven't been checked against measurements."], "members": [{"member": "1 of 8 Ga sites", "note": "HSE06's estimate is rough, since on its coarser k-mesh the same estimate of r²SCAN's own stress is 8% off.", "r2SCAN": 1.0, "PBEsol": 0.8, "RPBE": 2.3}, {"member": "1 of 4 Ga sites", "note": "HSE06's estimate is rough, since on its coarser k-mesh the same estimate of r²SCAN's own stress is 7% off.", "r2SCAN": 2.2, "PBEsol": 1.4, "RPBE": 3.9}], "agreement": {"margin": 2.0, "all methods": {"on_each_member's_sign": {"agree": 0, "disagree": 0, "too_close_to_tell": 2}, "on_each_pair's_order": {"agree": 0, "disagree": 0, "too_close_to_tell": 1}}, "PBEsol against r2SCAN": {"on_each_member's_sign": {"agree": 0, "disagree": 0, "too_close_to_tell": 2}, "on_each_pair's_order": {"agree": 0, "disagree": 0, "too_close_to_tell": 1}, "mean_difference": -0.5, "mean_absolute_difference_as_percent_of_the_mean_size": null, "mean_absolute_difference_in_changes_between_members_as_percent_of_their_mean_size": null}, "RPBE against r2SCAN": {"on_each_member's_sign": {"agree": 1, "disagree": 0, "too_close_to_tell": 1}, "on_each_pair's_order": {"agree": 0, "disagree": 0, "too_close_to_tell": 1}, "mean_difference": 1.5, "mean_absolute_difference_as_percent_of_the_mean_size": null, "mean_absolute_difference_in_changes_between_members_as_percent_of_their_mean_size": null}}}]}